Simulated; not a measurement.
{"property": "energy of a planar fault in a random alloy", "host": "Au", "host_structure": "fcc", "alloy": "Au(1−x)Ni(x) at x = 0.083", "fault": "midpoint of the slip by 1/6[1 1 -2] on (1 1 1)", "series": ["The midpoint of the slip by 1/6[1 1 -2] on (1 1 1) in fcc Au(1−x)Ni(x)", "The midpoint of the slip by 1/6[1 1 -2] on (1 1 1) in fcc Au with a guest on a twelfth of the sites of Au"], "definition": "The energy is the excess over the same cell before it slips, for each unit of area. The midpoint lies at or near the top of the slip's barrier. It's the mean over six planes, each slipped in turn, with no atoms changing places, and so with no segregation. The alloy is taken as random, in the host's structure, and needn't be stable so.", "method": "r²SCAN, with plane waves and PAW, in a leaning periodic cell of 72 atoms with no vacuum, and one fault in its 14 Å. The cell is a special quasirandom one of our own making, with as many guests in each plane, annealed so that their pairs, and the changes in those on slipping, are near a random alloy's. Its volume and atoms were relaxed. After each slip the atoms and the cell's height relaxed again, with each atomic plane's centre held sideways. The plane waves faded out smoothly about a cutoff of 480 eV, with Gaussian smearing of 0.2 eV, and energies are taken to zero width. It was relaxed on 3×3×2 k-points, and its energy is on 5×5×4. The DFT code's search for lower electronic states ran on each final structure, on the coarser mesh, and included magnetic ones. PBEsol and RPBE repeated every slip as single points on r²SCAN's structures, at 360 and 360 eV. The structures were scaled by 0.990 for PBEsol and 1.018 for RPBE, which brings the pure host to that functional's own volume. There is no spin–orbit coupling, and no vibration or temperature. r²SCAN took 3 such cells, from different seeds, and the energy is their mean. The other methods took the first alone, and add r²SCAN's change from that to the mean. The details below are the first's.", "known_errors": "The energy of slip hasn't been checked against measurements. Denser k-meshes moved three metallic alloys' energies by about 2 mJ/m² or less, which is up to a third of a small one. Six pure metals in this short cell were within 3 mJ/m² of their own records, which is 16% for Ag. Dilute cells from different seeds can be alike, and then understate the error. ", "fault_energy_mJ_per_m2": {"r2SCAN": 87.2, "PBEsol": 104, "RPBE": 75.2}, "agreement": "The methods agree on the sign. They span 28.8, or 32% of their mean size.", "by_cell_r2SCAN_mJ_per_m2": [87.2, 87.2, 87.2], "by_slip_mJ_per_m2": {"r2SCAN": [103, 76.5, 84.8, 80.0, 89.0, 90.2], "PBEsol": [118, 91.2, 101, 98.0, 107, 107], "RPBE": [87.7, 66.0, 72.8, 70.0, 77.0, 77.9]}, "standard_deviation_of_single_slips_r2SCAN_mJ_per_m2": 9.2, "at_the_fault_r2SCAN": {"on_the_coarser_mesh_mJ_per_m2": 95.9, "expansion_along_the_normal_ang": 0.09, "bonds_across_a_plane": {"Au–Au": {"count": 24.7, "mean_ang": 2.925}, "Au–Ni": {"count": 3.7, "mean_ang": 2.749}, "Ni–Ni": {"count": 0.2, "mean_ang": 2.832}}}, "before_the_slip_r2SCAN": {"a_ang": 4.081, "a_over_the_host's": 0.9894, "bonds_in_the_cell": {"Au–Au": {"count": 362.0, "mean_ang": 2.899}, "Au–Ni": {"count": 68.0, "mean_ang": 2.821}, "Ni–Ni": {"count": 2.0, "mean_ang": 2.882}}, "mean_bader_charges_e": {"Au": -0.03, "Ni": 0.37}, "cell_ang": [[8.657, -4.998, 0.0], [0.0, 9.996, 0.0], [0.0, 0.0, 14.136]], "atoms_ang": ["Au 1.438 0.834 1.165", "Au 2.946 3.220 1.095", "Ni 4.327 0.832 1.169", "Au 5.701 3.212 1.107", "Au 7.228 0.833 1.159", "Au -0.007 8.334 1.181", "Au 1.485 5.827 1.179", "Au 2.950 -1.564 1.266", "Au 4.320 5.812 1.181", "Au 5.706 -1.543 1.256", "Au 7.170 -4.165 1.179", "Au 0.016 3.340 1.184", "Au 2.956 1.546 3.444", "Au 4.300 4.150 3.571", "Au 5.702 1.554 3.453", "Au 7.162 4.138 3.519", "Au -0.025 6.653 3.548", "Au 1.481 -0.878 3.562", "Au 2.911 6.659 3.577", "Ni 4.331 -0.840 3.526", "Au 5.750 -3.279 3.533", "Au 7.209 -0.854 3.560", "Au 0.025 1.648 3.541", "Au 1.503 4.158 3.561", "Au 0.020 -0.023 5.876", "Au 1.515 2.542 5.882", "Au 2.930 -0.017 5.838", "Au 4.323 2.563 5.930", "Au 5.742 -0.032 5.825", "Au 7.154 2.498 5.912", "Au 0.056 4.981 5.913", "Au 1.468 7.414 5.925", "Ni 2.892 4.996 5.892", "Au 4.313 -2.527 5.864", "Au 5.720 4.974 5.913", "Au 7.249 -2.520 5.926", "Au 1.453 0.831 8.230", "Au 2.909 3.367 8.252", "Au 4.346 0.909 8.244", "Ni 5.757 3.335 8.251", "Au 7.162 0.890 8.239", "Au -0.048 8.312 8.238", "Au 1.478 5.781 8.256", "Au 2.893 -1.658 8.261", "Au 4.334 5.773 8.194", "Au 5.771 -1.653 8.246", "Au 7.180 -4.216 8.240", "Au 0.028 3.354 8.314", "Au 2.871 1.741 10.643", "Au 4.303 4.136 10.577", "Au 5.735 1.716 10.606", "Au 7.182 4.154 10.532", "Au 0.049 6.616 10.591", "Au 1.448 -0.815 10.622", "Au 2.871 6.603 10.605", "Au 4.322 -0.809 10.626", "Au 5.758 -3.318 10.614", "Au 7.240 -0.801 10.625", "Au 0.012 1.726 10.601", "Ni 1.451 4.173 10.583", "Au -0.020 0.032 12.937", "Au 1.453 2.552 12.897", "Au 2.947 0.132 13.036", "Ni 4.332 2.493 12.960", "Au 5.711 0.121 13.024", "Au 7.197 2.516 12.913", "Au 0.040 5.005 12.911", "Au 1.477 7.547 12.995", "Au 2.896 4.928 12.902", "Au 4.314 -2.480 12.988", "Au 5.721 4.930 12.944", "Au 7.161 -2.463 13.001"]}, "notes_on_the_results": {"doubts": ["For 19 of the structures r²SCAN's search found a state with moments on most atoms of an element, of up to 0.8 μB, and up to 1.5 meV an atom lower. The host isn't a magnet, so that was taken as the functional's error, and the state without spin is given."]}, "run_times": ["r²SCAN relaxation of the perfect crystal, in the DFT code (1 atoms): 12 s on 8 vCPUs (AMD EPYC).", "r²SCAN relaxation and single point of the perfect alloy, in the DFT code, 3 runs (72 atoms): 2,952 to 3,859 s each on 16 vCPUs (AMD EPYC, Intel Xeon).", "r²SCAN relaxation and single point of the alloy, slipped on one plane, in the DFT code, 18 runs (72 atoms): 2,265 to 13,606 s each on 16 vCPUs (AMD EPYC, AMD EPYC 9755, Intel Xeon).", "PBEsol search for the perfect crystal's volume, in the DFT code (1 atoms): 5 s on 8 vCPUs (AMD EPYC).", "PBEsol single points on r²SCAN's structures, in the DFT code, 7 runs (72 atoms): 406 to 1,138 s each on 16 vCPUs (AMD EPYC 9755, Intel Xeon, Intel Xeon 6975P-C, Intel Xeon Platinum 8488C).", "RPBE search for the perfect crystal's volume, in the DFT code (1 atoms): 5 s on 8 vCPUs (AMD EPYC).", "RPBE single points on r²SCAN's structures, in the DFT code, 7 runs (72 atoms): 303 to 765 s each on 16 vCPUs (AMD EPYC, Intel Xeon, Intel Xeon 6975P-C, Intel Xeon Platinum 8488C)."]}